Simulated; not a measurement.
{"material": "P4₁2₁2 SiO₂(001) on P-1 Ca₂V₂O₇(100)", "family": "junctions of semiconductors and insulators", "design": {"substrate": "Ca2V2O7", "film": "SiO2 P4_12_12", "fit": 1}, "method": "One abrupt interface between two stoichiometric slabs in vacuum, at 0 K, with the film strained to the substrate. Indices are on the axes of each space group's standard setting. Each crystal was relaxed beforehand in r²SCAN+rVV10 in VASP. The learned potential PET-MAD ranked its faces and endings, and with D3 chose the arrangement, and but for magnetic metals and some other magnets set the film's thinning and inner displacements and each slab's far face, which DFT holds as they are. r²SCAN+rVV10 in our DFT code (PAW, 480 eV, dipole correction) relaxed up to 6 Å on each side of the interface, and the same atoms of each slab alone, for up to three pairs of endings. The values are those of the pair with the highest work of separation less the cost of its two cuts, which is the potential's less what the bare slabs gain in DFT. Band edges are those of the unstrained bulk crystals in HSE06, plus any spin–orbit shift from r²SCAN in VASP, lined up by the atoms' potentials in each slab's middle, and followed to the interface along any field there.", "check_against_measurements": {"summary": "The valence offsets were compared with published measurements on 103 pairs, whatever face was measured, and the conduction offsets on 40, many of them derived from measured gaps. They were 0.91 and 0.93 eV off (root mean square). Half of the valence offsets were within 0.38 eV, but 19 missed by over 1 eV, and the worst by 3.9 eV. Sorted afterwards, those with a face that is said to be made neutral by a partly filled plane, or with a warning of a field, did no better than predicting no change, and those with a gap of over 6 eV were about 1.2 eV off. The work and the dipole are unchecked. About a fifth of the library was added after this comparison: most of its magnets, ordered alloys and semimetals, every crystal of over 24 atoms, and those with Pr, Nd or a noble gas.", "properties": {"valence offset": {"bar": "missed, with a mean error in a change of 0.92 eV, against a bar of 0.35 and 1.76 for predicting no change", "least_change_taken_as_resolved": "0.95 eV"}, "conduction offset": {"bar": "missed, with a mean error in a change of 0.70 eV, against a bar of 0.35 and 1.42 for predicting no change", "least_change_taken_as_resolved": "0.95 eV"}}}, "warnings": ["Nothing tests how far the two crystals would react in time, or whether this interface could be grown. Other faces, endings or oxygen contents can give very different values."], "caution": "Some of these results are doubtful; see the notes after them.", "substrate": {"formula": "Ca2V2O7", "space_group": "P-1", "lattice_lengths_A": [6.649, 6.915, 6.995], "face": "(100)", "cells_in_the_ending": 1, "outer_planes_before_relaxing": "O, O₂ at 0.7 Å, Ca₂VO at 1.2 Å, V at 1.6 Å", "on_the_relaxed_bare_face": "each element's outermost atom lies at a depth of 0.0 Å for O, 1.1 Å for Ca and 1.1 Å for V", "hse06_gap_eV": 4.51, "r2scan_rvv10_gap_without_spin_orbit_coupling_eV": 3.19, "spin_orbit_coupling_included": false, "bare_ionisation_energy_eV": 8.04, "bare_electron_affinity_eV": 3.53}, "film": {"formula": "SiO2", "space_group": "P4_12_12", "lattice_lengths_A": [4.954, 4.954, 6.855], "face": "(001)", "cells_in_the_ending": 1, "outer_planes_before_relaxing": "O, Si at 0.4 Å, O at 0.9 Å, O at 1.7 Å", "on_the_relaxed_bare_face": "each element's outermost atom lies at a depth of 0.0 Å for O and 1.4 Å for Si", "note": "The lattice lengths are the unstrained crystal's, and the bare levels the strained film's.", "hse06_gap_eV": 7.56, "r2scan_rvv10_gap_without_spin_orbit_coupling_eV": 6.27, "spin_orbit_coupling_included": false, "bare_ionisation_energy_eV": 11.9, "bare_electron_affinity_eV": 4.35}, "fit": "2 cells of SiO₂(001) on 1 of Ca₂V₂O₇(100), with [1-10] along [010], in 48.3 Å² and 154 atoms; the film is strained by +2.7% and −4.2% in the plane and −0.6% along its normal", "values": {"valence_offset_eV": -0.48, "conduction_offset_eV": 2.56, "work_of_separation_J_per_m2": 1.92, "shortest_distance_across_A": 1.65, "interface_dipole_eV": 3.37, "alignment": "straddling (type I), with the lower conduction edge in Ca₂V₂O₇ and the higher valence edge in Ca₂V₂O₇"}, "standard_errors": {"work_of_separation_J_per_m2": 0.04, "valence_offset_eV": 0.05, "conduction_offset_eV": 0.05, "interface_dipole_eV": 0.1}, "definitions": {"valence_offset_eV": "The film's valence edge less the substrate's.", "conduction_offset_eV": "The film's conduction edge less the substrate's.", "work_of_separation_J_per_m2": "The energy to part the interface into two relaxed slabs, with the film still strained.", "shortest_distance_across_A": "The shortest distance between an atom of the substrate and one of the film.", "interface_dipole_eV": "How far joining raises the film's levels against the substrate's, from where a common vacuum level puts them.", "standard_errors": "Rough allowances for tied endings, a field in a slab, charge in r²SCAN's bands or a semimetal's gap on the k-mesh. They aren't statistical, and leave out the method's own error."}, "search": ["the learned potential PET-MAD, with D3's dispersion, relaxed 32 placings of 2 pairs of endings, and has a work of separation of 1.88 J/m² for this one", "Ca₂V₂O₇ ends, before relaxing and in one cell of its face, in O, O₂ at 0.7 Å, Ca₂VO at 1.2 Å, V at 1.6 Å", "SiO₂ ends, before relaxing and in one cell of its face, in O, Si at 0.4 Å, O at 0.9 Å, O at 1.7 Å", "SiO₂ is chiral, and the search may have laid it in either hand"], "other_endings": ["in the same DFT with SiO₂ ending in O, Si at 1.3 Å, O at 1.7 Å, O at 2.5 Å, which ranks 0.05 J/m² behind: valence offset −0.58 eV, conduction offset +2.46 eV, dipole +3.18 eV and work of separation 1.85 J/m², with a bare ionisation energy of 11.81 eV for SiO₂ and Si–O nearest across (its joined cell's furthest atom, of O, moved 2.22 Å; less sure, for states deep in a bare slab's gap, a rearranged joined cell and a rearranged bare slab)", "another pair of endings ties with the first, in this ranking or in the potential's alone, so its values could have come first"], "bonding": "shortest distance across 1.65 Å (Si–O, the film's atom first); contacts within 1.17 times their covalent radii and 0.7 Å of both atoms' shortest: Si–O 2.1 per nm² at 1.65 Å, O–Ca 4.1 per nm² at 2.32 Å", "structure": {"cell_A": [[6.915, 0.0, 0.0], [0.481, 6.979, 0.0], [0.0, 0.0, 56.0]], "symbols": "O O O V Ca Ca O V O O O O O O V O Ca Ca V O O O O O O V Ca Ca O V O O O O O O V O Ca Ca V O O O O O O V Ca Ca O V O O O O O O V O Ca Ca V O O O O O O V Ca Ca O V O O O O O O V O Ca Ca V O O O O Si O O Si O O Si O O Si O O Si O O Si O O Si O O Si O O Si O O Si O O Si O O Si O O Si O O Si O O Si O O Si O O Si O O Si O O Si O O Si O O Si O O Si O", "substrate_atoms": 88, "positions_from_the_learned_potential_A": [[3.12, 6.96, 6.74], [1.13, 4.56, 7.32], [6.56, 6.93, 7.55], [2.85, 1.15, 7.87], [6.19, 2.27, 7.9], [3.4, 4.82, 7.81], [3.9, 2.44, 7.43], [7.05, 5.51, 8.27], [5.67, 4.49, 8.65], [1.4, 1.73, 8.52], [3.52, 0.09, 9.21], [1.08, 5.94, 9.73], [3.14, 4.28, 10.0], [5.64, 1.74, 10.19], [4.38, 0.66, 10.62], [0.65, 3.53, 10.88], [0.96, 1.13, 10.83], [5.22, 4.01, 10.99], [1.84, 4.68, 11.0], [5.47, 6.33, 11.48], [3.27, 1.52, 11.54], [1.59, 6.16, 12.14], [2.76, 4.13, 12.56], [0.61, 1.79, 13.19], [5.83, 3.98, 13.28], [2.43, 5.57, 13.69], [5.95, 6.31, 13.74], [2.92, 2.14, 13.8], [3.63, 6.71, 13.86], [6.43, 2.65, 14.16], [5.12, 1.58, 14.53], [1.1, 5.86, 14.68], [3.22, 4.28, 15.03], [0.33, 3.13, 15.62], [2.45, 1.55, 15.97], [5.34, 5.83, 16.11], [4.03, 4.76, 16.49], [6.84, 0.69, 16.79], [0.62, 5.27, 16.85], [4.51, 1.1, 16.9], [1.12, 1.83, 16.95], [4.64, 3.43, 17.36], [2.94, 5.62, 17.46], [0.78, 3.28, 18.08], [1.96, 1.25, 18.5], [7.2, 5.89, 19.13], [5.02, 1.1, 19.22], [1.62, 2.7, 19.63], [5.15, 3.43, 19.68], [2.6, 6.24, 19.73], [2.82, 3.84, 19.8], [6.11, 6.75, 20.09], [4.8, 5.68, 20.47], [0.29, 2.98, 20.61], [2.41, 1.4, 20.97], [6.44, 0.25, 21.56], [2.13, 5.65, 21.91], [4.54, 2.95, 22.05], [3.23, 1.88, 22.43], [6.51, 4.8, 22.73], [6.73, 2.39, 22.79], [4.18, 5.2, 22.84], [0.79, 5.94, 22.89], [3.83, 0.55, 23.3], [2.13, 2.74, 23.4], [6.89, 0.4, 24.02], [1.63, 5.35, 24.44], [6.45, 3.05, 25.13], [4.7, 5.14, 25.13], [1.37, 6.82, 25.61], [4.44, 0.54, 25.56], [1.87, 3.41, 25.72], [2.07, 1.0, 25.71], [5.33, 3.89, 26.04], [4.09, 2.79, 26.43], [6.5, 0.24, 26.59], [2.1, 5.52, 26.82], [6.22, 4.5, 27.51], [1.39, 2.83, 28.13], [4.35, 6.97, 27.71], [3.04, 5.96, 28.28], [5.88, 2.18, 29.0], [6.52, 6.74, 28.8], [3.48, 2.05, 28.89], [6.91, 3.43, 28.76], [3.53, 4.52, 28.98], [1.96, 6.89, 29.17], [7.12, 4.52, 30.18], [6.42, 6.46, 49.26], [3.9, 3.43, 48.45], [2.12, 6.22, 48.3], [3.94, 4.62, 47.36], [2.98, 5.86, 46.97], [3.41, 0.11, 46.49], [1.97, 5.42, 45.79], [3.91, 1.08, 45.3], [6.43, 5.6, 44.91], [4.24, 0.27, 43.95], [5.63, 5.99, 43.55], [4.69, 4.76, 43.08], [6.63, 6.41, 42.35], [4.21, 3.79, 41.89], [2.19, 6.27, 41.49], [3.9, 4.62, 40.54], [2.99, 5.89, 40.14], [3.45, 0.13, 39.67], [1.99, 5.46, 38.94], [3.93, 1.11, 38.48], [6.44, 5.6, 38.08], [4.24, 0.27, 37.13], [5.63, 5.99, 36.73], [4.69, 4.79, 36.22], [6.63, 6.44, 35.54], [4.22, 3.77, 35.06], [2.16, 6.19, 34.65], [3.83, 4.5, 33.67], [2.88, 5.75, 33.27], [3.8, 6.93, 32.71], [1.83, 5.31, 32.13], [4.61, 0.26, 31.78], [6.23, 6.1, 32.07], [2.72, 2.97, 49.26], [0.69, 6.92, 48.45], [5.34, 2.73, 48.3], [0.25, 1.14, 47.36], [6.2, 2.37, 46.97], [7.11, 3.6, 46.49], [5.19, 1.93, 45.79], [0.69, 4.57, 45.3], [2.73, 2.11, 44.91], [1.02, 3.76, 43.95], [1.94, 2.5, 43.55], [0.99, 1.27, 43.08], [2.93, 2.92, 42.35], [0.51, 0.3, 41.89], [5.4, 2.78, 41.49], [0.2, 1.13, 40.54], [6.2, 2.4, 40.14], [7.15, 3.62, 39.67], [5.21, 1.97, 38.94], [0.71, 4.59, 38.48], [2.74, 2.11, 38.08], [1.02, 3.76, 37.13], [1.94, 2.5, 36.73], [1.04, 1.23, 36.3], [2.94, 2.91, 35.55], [0.56, 0.28, 35.08], [5.45, 2.78, 34.73], [0.32, 1.21, 33.78], [6.17, 2.34, 33.35], [6.91, 3.59, 32.66], [5.15, 1.71, 32.29], [7.24, 4.88, 31.78], [4.32, 0.36, 30.24]], "relaxed_positions_A": [[3.12, 6.96, 6.74], [1.13, 4.56, 7.32], [6.56, 6.93, 7.55], [2.85, 1.15, 7.87], [6.19, 2.27, 7.9], [3.4, 4.82, 7.81], [3.9, 2.44, 7.43], [7.05, 5.51, 8.27], [5.67, 4.49, 8.65], [1.4, 1.73, 8.52], [3.52, 0.09, 9.21], [1.08, 5.94, 9.73], [3.14, 4.28, 10.0], [5.64, 1.74, 10.19], [4.38, 0.66, 10.62], [0.65, 3.53, 10.88], [0.96, 1.13, 10.83], [5.22, 4.01, 10.99], [1.84, 4.68, 11.0], [5.47, 6.33, 11.48], [3.27, 1.52, 11.54], [1.59, 6.16, 12.14], [2.76, 4.13, 12.56], [0.61, 1.79, 13.19], [5.83, 3.98, 13.28], [2.43, 5.57, 13.69], [5.95, 6.31, 13.74], [2.92, 2.14, 13.8], [3.63, 6.71, 13.86], [6.43, 2.65, 14.16], [5.12, 1.58, 14.53], [1.1, 5.86, 14.68], [3.22, 4.28, 15.03], [0.33, 3.13, 15.62], [2.45, 1.55, 15.97], [5.34, 5.83, 16.11], [4.03, 4.76, 16.49], [6.84, 0.69, 16.79], [0.62, 5.27, 16.85], [4.51, 1.1, 16.9], [1.12, 1.83, 16.95], [4.64, 3.43, 17.36], [2.94, 5.62, 17.46], [0.78, 3.28, 18.08], [1.96, 1.25, 18.5], [7.2, 5.89, 19.13], [5.02, 1.1, 19.22], [1.62, 2.7, 19.63], [5.15, 3.43, 19.68], [2.6, 6.24, 19.73], [2.82, 3.84, 19.8], [6.11, 6.75, 20.09], [4.8, 5.68, 20.47], [0.29, 2.98, 20.61], [2.41, 1.4, 20.97], [6.44, 0.25, 21.56], [2.13, 5.65, 21.91], [4.54, 2.95, 22.05], [3.23, 1.88, 22.43], [6.51, 4.8, 22.73], [6.73, 2.39, 22.79], [4.18, 5.2, 22.84], [0.79, 5.94, 22.89], [3.83, 0.55, 23.3], [2.13, 2.74, 23.4], [6.89, 0.4, 24.02], [1.63, 5.35, 24.44], [6.45, 3.05, 25.12], [4.71, 5.16, 25.13], [1.36, 6.82, 25.61], [4.43, 0.54, 25.56], [1.87, 3.4, 25.71], [2.05, 1.0, 25.71], [5.33, 3.89, 26.03], [4.08, 2.79, 26.42], [6.48, 0.23, 26.58], [2.11, 5.5, 26.82], [6.21, 4.49, 27.51], [1.39, 2.83, 28.12], [4.34, 6.98, 27.71], [3.03, 5.96, 28.28], [5.87, 2.18, 28.98], [6.5, 6.74, 28.8], [3.48, 2.06, 28.89], [6.91, 3.43, 28.75], [3.54, 4.53, 28.98], [1.94, 6.88, 29.17], [7.12, 4.51, 30.17], [6.42, 6.46, 49.25], [3.91, 3.43, 48.44], [2.12, 6.22, 48.29], [3.94, 4.62, 47.35], [2.98, 5.86, 46.96], [3.42, 0.11, 46.47], [1.98, 5.42, 45.77], [3.91, 1.08, 45.29], [6.43, 5.6, 44.89], [4.24, 0.27, 43.94], [5.64, 5.98, 43.53], [4.69, 4.76, 43.07], [6.63, 6.41, 42.34], [4.21, 3.79, 41.88], [2.19, 6.27, 41.47], [3.9, 4.62, 40.53], [2.99, 5.88, 40.12], [3.45, 0.13, 39.66], [2.0, 5.46, 38.92], [3.93, 1.1, 38.47], [6.44, 5.6, 38.07], [4.24, 0.27, 37.12], [5.64, 5.98, 36.72], [4.68, 4.79, 36.21], [6.63, 6.44, 35.52], [4.22, 3.76, 35.05], [2.16, 6.17, 34.65], [3.84, 4.49, 33.66], [2.89, 5.73, 33.27], [3.8, 6.93, 32.71], [1.83, 5.31, 32.12], [4.61, 0.26, 31.78], [6.23, 6.09, 32.06], [2.72, 2.97, 49.25], [0.69, 6.92, 48.44], [5.34, 2.73, 48.29], [0.25, 1.13, 47.35], [6.2, 2.37, 46.96], [7.11, 3.6, 46.47], [5.19, 1.93, 45.77], [0.69, 4.57, 45.29], [2.73, 2.11, 44.89], [1.03, 3.76, 43.94], [1.94, 2.49, 43.53], [0.99, 1.27, 43.07], [2.93, 2.92, 42.34], [0.51, 0.3, 41.88], [5.4, 2.78, 41.47], [0.2, 1.13, 40.53], [6.2, 2.39, 40.12], [7.15, 3.62, 39.66], [5.21, 1.97, 38.92], [0.71, 4.59, 38.47], [2.74, 2.11, 38.07], [1.03, 3.76, 37.12], [1.94, 2.49, 36.72], [1.04, 1.22, 36.29], [2.94, 2.9, 35.53], [0.56, 0.28, 35.08], [5.45, 2.77, 34.73], [0.34, 1.2, 33.77], [6.18, 2.33, 33.35], [6.91, 3.58, 32.66], [5.15, 1.7, 32.29], [7.24, 4.88, 31.78], [4.31, 0.36, 30.24]], "largest_force_eV_per_A": 0.049}, "notes_on_the_results": {"warnings": ["Alone, the slab of SiO₂ has states deep in its gap, as a face that isn't fully reconstructed does. Its bare levels, the dipole and the work may therefore be far from a real surface's, and so may the line-up where the crystals hardly bond.", "The joined cell has rearranged, moving an atom of O in SiO₂ by 2.6 Å, and another search could end elsewhere.", "Alone, the slab of SiO₂ has rearranged, moving an atom of O by 2.5 Å, much as in the joined cell. Its bare levels are that slab's, and the work is measured against it."]}, "run_times": ["structure search with the learned potential PET-MAD and D3 (154 atoms): 418 s on 16 vCPUs (AMD EPYC).", "r²SCAN+rVV10 potentials and edges of a bulk crystal in our DFT code, 2 runs (12 to 22 atoms): 4 to 8 s each on 16 vCPUs (AMD EPYC).", "HSE06 band edges of a bulk crystal in our DFT code (22 atoms): 12 s on 60 vCPUs (AMD EPYC).", "HSE06 band edges of a bulk crystal in our DFT code (12 atoms): 8 s on 16 vCPUs (AMD EPYC).", "r²SCAN+rVV10 relaxation of a slab in our DFT code, 5 runs (66 to 154 atoms): 53 to 131 s each on 16 vCPUs (AMD EPYC, Intel Xeon).", "r²SCAN+rVV10 single point of a slab in our DFT code, 5 runs (66 to 154 atoms): 44 to 357 s each on 16 vCPUs (AMD EPYC, Intel Xeon)."]}